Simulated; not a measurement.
{"material": "amorphous Al₄₅Si₄₂La₁₃ oxynitride with 33% N", "family": "silicate, aluminate and oxynitride glasses", "design": {"Al": 45, "Mg": 0, "Sr": 0, "La": 13, "Y": 0, "Sc": 0, "Ta": 0, "Ti": 0, "nitrogen": 33}, "nominal_atomic_percent": {"Al": 18.23, "Si": 17.02, "La": 5.27, "O": 39.85, "N": 19.63}, "method": "One small cell of this glass, which a learned potential quenched from the melt. r²SCAN in the DFT code relaxed the atoms without spin, in a cell whose volume the potential had set, and HSE06 was run on the result. A gap lies between a cell's highest filled and lowest empty levels at Γ, so tail and defect states count. The formation energy is from the elements' crystals and O₂ and N₂ molecules, with no correction. The quench is many orders of magnitude faster than any real melt's, and the glass has no hydrogen or pores, so a deposited film may be denser or lighter. This composition may crystallise, unmix or lose nitrogen when it is really melted.", "check_against_measurements": "None of these values has been checked against measurements.", "atoms_in_the_cell": {"Al": 14, "La": 4, "N": 16, "O": 31, "Si": 14}, "shows_crystalline_order": false, "formation_energy_ev_per_atom": -2.416, "r2scan_gap_ev": 2.922, "hse06_gap_ev": 4.02, "relaxation": {"converged": true, "steps": 9, "energy_change_ev": -0.111, "largest_force_left_ev_per_angstrom": 0.023}, "structure_from_the_learned_potential": {"cubic_cell_side_angstrom": 9.978, "positions_angstrom": {"Al": [[0.076, 1.919, 3.502], [7.858, 4.475, 7.688], [9.804, 2.806, 7.06], [2.462, 1.734, 7.595], [7.146, 6.639, 6.04], [0.258, 6.215, 7.227], [4.966, 1.4, 5.32], [3.383, 8.765, 8.33], [3.067, 5.552, 7.611], [8.105, 0.518, 5.538], [5.562, 1.865, 7.974], [2.443, 3.401, 5.113], [0.931, 8.92, 6.706], [9.601, 4.915, 4.64]], "La": [[0.973, 7.317, 0.823], [7.216, 6.124, 1.926], [3.951, 7.352, 4.833], [7.144, 2.122, 1.285]], "N": [[1.363, 5.092, 8.107], [6.467, 0.717, 6.411], [0.276, 7.871, 8.103], [0.939, 3.734, 3.83], [1.381, 2.382, 9.106], [3.566, 4.714, 5.933], [4.104, 1.981, 6.847], [8.376, 1.786, 4.238], [8.616, 3.874, 6.028], [0.166, 2.31, 1.682], [2.688, 8.462, 2.688], [6.079, 3.935, 7.627], [0.772, 4.838, 0.877], [7.666, 9.004, 8.213], [8.203, 6.274, 7.536], [0.022, 8.09, 3.074]], "O": [[5.967, 5.524, 5.45], [3.58, 2.274, 4.182], [7.568, 9.186, 4.166], [0.591, 6.033, 5.546], [5.405, 2.914, 2.416], [9.299, 0.601, 9.764], [2.131, 9.918, 7.634], [1.889, 8.539, 5.228], [5.033, 9.928, 4.219], [4.957, 2.624, 9.549], [7.118, 1.571, 8.909], [8.219, 6.743, 4.62], [5.782, 7.663, 3.039], [6.5, 4.676, 0.265], [6.016, 7.956, 6.295], [3.278, 8.565, 0.101], [2.797, 3.353, 1.925], [1.502, 0.067, 0.839], [6.032, 3.047, 5.093], [9.352, 9.068, 5.662], [4.109, 5.212, 8.988], [9.188, 3.681, 8.626], [1.403, 2.529, 6.322], [8.565, 7.203, 0.203], [9.106, 1.151, 7.147], [6.559, 0.046, 1.91], [3.792, 0.901, 1.761], [4.953, 9.526, 8.22], [1.087, 0.57, 3.838], [8.067, 4.383, 3.541], [3.25, 7.318, 7.323]], "Si": [[3.921, 2.346, 2.54], [6.159, 9.253, 3.243], [7.676, 3.241, 4.697], [2.983, 9.525, 1.413], [1.402, 8.966, 3.678], [1.19, 3.692, 2.066], [8.306, 0.575, 8.496], [5.31, 4.18, 9.211], [0.812, 4.063, 9.304], [8.607, 7.62, 8.584], [0.671, 1.376, 0.351], [8.903, 8.192, 4.297], [5.215, 4.213, 6.108], [6.229, 9.244, 7.269]]}}, "structure_relaxed_by_dft": {"cubic_cell_side_angstrom": 9.978, "positions_angstrom": {"Al": [[0.075, 1.901, 3.498], [7.854, 4.487, 7.676], [9.818, 2.798, 7.09], [2.474, 1.762, 7.597], [7.129, 6.648, 6.031], [0.242, 6.229, 7.196], [4.954, 1.393, 5.328], [3.394, 8.774, 8.324], [3.052, 5.552, 7.625], [8.103, 0.511, 5.515], [5.591, 1.923, 7.988], [2.441, 3.399, 5.103], [0.951, 8.938, 6.695], [9.621, 4.882, 4.652]], "La": [[1.017, 7.28, 0.771], [7.266, 6.165, 1.912], [3.951, 7.29, 4.888], [7.111, 2.056, 1.297]], "N": [[1.342, 5.138, 8.134], [6.481, 0.732, 6.407], [0.282, 7.888, 8.079], [0.944, 3.716, 3.825], [1.375, 2.409, 9.091], [3.549, 4.724, 5.938], [4.123, 2.055, 6.861], [8.366, 1.791, 4.223], [8.63, 3.863, 6.033], [0.174, 2.294, 1.689], [2.655, 8.428, 2.634], [6.08, 3.95, 7.656], [0.793, 4.831, 0.894], [7.655, 9.011, 8.208], [8.213, 6.29, 7.516], [0.012, 8.07, 3.075]], "O": [[5.935, 5.534, 5.484], [3.57, 2.255, 4.187], [7.55, 9.185, 4.169], [0.604, 6.019, 5.527], [5.406, 2.862, 2.454], [9.291, 0.612, 9.776], [2.165, 9.942, 7.607], [1.898, 8.534, 5.208], [5.025, 9.91, 4.231], [4.989, 2.651, 9.587], [7.123, 1.575, 8.911], [8.198, 6.758, 4.625], [5.769, 7.622, 3.07], [6.464, 4.76, 0.308], [6.005, 7.961, 6.314], [3.3, 8.546, 0.086], [2.804, 3.326, 1.922], [1.528, 0.087, 0.788], [6.029, 3.068, 5.099], [9.363, 9.085, 5.648], [4.082, 5.197, 9.003], [9.177, 3.697, 8.627], [1.41, 2.542, 6.326], [8.592, 7.2, 0.175], [9.124, 1.143, 7.162], [6.539, 9.946, 1.903], [3.799, 0.871, 1.773], [4.94, 9.561, 8.19], [1.09, 0.553, 3.813], [8.079, 4.387, 3.546], [3.244, 7.321, 7.325]], "Si": [[3.911, 2.313, 2.546], [6.129, 9.217, 3.254], [7.673, 3.243, 4.705], [2.975, 9.514, 1.386], [1.399, 8.948, 3.652], [1.199, 3.665, 2.068], [8.312, 0.577, 8.5], [5.313, 4.208, 9.242], [0.792, 4.085, 9.31], [8.615, 7.637, 8.562], [0.671, 1.386, 0.34], [8.891, 8.195, 4.297], [5.197, 4.193, 6.134], [6.221, 9.268, 7.26]]}}, "run_times": ["a learned potential's quench at 7 K/ps in LAMMPS, 4 melts to a run, 4 runs (400 to 402 atoms): 3,031 to 3,490 s each on 4 vCPUs (Intel Xeon).", "a learned potential's quench of 6 small cells in LAMMPS (79 atoms): 209 s on 4 vCPUs (AMD EPYC).", "r²SCAN relaxation, 6 runs (79 to 81 atoms): 18 to 94 s each on 16 vCPUs (AMD EPYC).", "r²SCAN single point, 6 runs (79 to 81 atoms): 7 to 16 s each on 16 vCPUs (AMD EPYC, Intel Xeon).", "HSE06 single point, 6 runs (79 to 81 atoms): 17 to 24 s each on 16 vCPUs (AMD EPYC, Intel Xeon)."]}